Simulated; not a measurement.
{"material": "Pmc2₁ AlInN₂(100) [wurtzite (11-20)] on Pca2₁ Bi₂MoO₆(110)", "family": "junctions of semiconductors and insulators", "design": {"substrate": "Bi2MoO6", "film": "AlInN2", "fit": 1}, "method": "One abrupt interface between two stoichiometric slabs in vacuum, at 0 K, with the film strained to the substrate. Indices are on the axes of each space group's standard setting. Each crystal was relaxed beforehand in r²SCAN+rVV10 in VASP. The learned potential PET-MAD ranked its faces and endings, and with D3 chose the arrangement, and but for magnetic metals and some other magnets set the film's thinning and inner displacements and each slab's far face, which DFT holds as they are. r²SCAN+rVV10 in our DFT code (PAW, 480 eV, dipole correction) relaxed up to 6 Å on each side of the interface, and the same atoms of each slab alone, for up to three pairs of endings. The values are those of the pair with the highest work of separation less the cost of its two cuts, which is the potential's less what the bare slabs gain in DFT. Band edges are those of the unstrained bulk crystals in HSE06, plus any spin–orbit shift from r²SCAN in VASP, lined up by the atoms' potentials in each slab's middle, and followed to the interface along any field there.", "check_against_measurements": {"summary": "The valence offsets were compared with published measurements on 103 pairs, whatever face was measured, and the conduction offsets on 40, many of them derived from measured gaps. They were 0.91 and 0.93 eV off (root mean square). Half of the valence offsets were within 0.38 eV, but 19 missed by over 1 eV, and the worst by 3.9 eV. Sorted afterwards, those with a face that is said to be made neutral by a partly filled plane, or with a warning of a field, did no better than predicting no change, and those with a gap of over 6 eV were about 1.2 eV off. The work and the dipole are unchecked. About a fifth of the library was added after this comparison: most of its magnets, ordered alloys and semimetals, every crystal of over 24 atoms, and those with Pr, Nd or a noble gas.", "properties": {"valence offset": {"bar": "missed, with a mean error in a change of 0.92 eV, against a bar of 0.35 and 1.76 for predicting no change", "least_change_taken_as_resolved": "0.95 eV"}, "conduction offset": {"bar": "missed, with a mean error in a change of 0.70 eV, against a bar of 0.35 and 1.42 for predicting no change", "least_change_taken_as_resolved": "0.95 eV"}}}, "warnings": ["Under this face, AlInN₂'s ordered cell has planes with unlike shares of In and Al, where a random alloy's are alike. So its bare levels and the values belong to this ordering and ending, and needn't be the alloy's.", "Only those faces of Bi₂MoO₆ that have small cells were tried, so it may have one of lower energy.", "AlInN₂ is a small ordered cell, which stands for a crystal whose mixed atoms are usually disordered. Its gap and band edges may differ from a random one's by a few tenths of an eV.", "Nothing tests how far the two crystals would react in time, or whether this interface could be grown. Other faces, endings or oxygen contents can give very different values."], "caution": "Some of these results are doubtful; see the notes after them.", "substrate": {"formula": "Bi2MoO6", "space_group": "Pca2_1", "lattice_lengths_A": [5.474, 16.184, 5.473], "face": "(110)", "cells_in_the_ending": 1, "outer_planes_before_relaxing": "Bi₂O₃, O₃ at 0.9 Å, Mo₂O₃ at 1.1 Å, Bi₂O₂ at 2.0 Å", "on_the_relaxed_bare_face": "each element's outermost atom lies at a depth of 0.0 Å for O, 0.8 Å for Bi and 1.3 Å for Mo", "hse06_gap_eV": 3.05, "r2scan_rvv10_gap_without_spin_orbit_coupling_eV": 2.25, "spin_orbit_coupling_included": true, "bare_ionisation_energy_eV": 7.11, "bare_electron_affinity_eV": 4.06}, "film": {"formula": "AlInN2", "space_group": "Pmc2_1", "lattice_lengths_A": [3.288, 5.762, 5.368], "face": "(100)", "cells_in_the_ending": 1, "outer_planes_before_relaxing": "Al₂N₂, In₂N₂ at 1.6 Å", "on_the_relaxed_bare_face": "each element's outermost atom lies at a depth of 0.0 Å for N, 0.3 Å for Al and 1.6 Å for In", "note": "The lattice lengths are the unstrained crystal's, and the bare levels the strained film's.", "hse06_gap_eV": 2.51, "r2scan_rvv10_gap_without_spin_orbit_coupling_eV": 1.75, "spin_orbit_coupling_included": true, "bare_ionisation_energy_eV": 6.78, "bare_electron_affinity_eV": 4.27}, "fit": "3 cells of AlInN₂(100) on 1 of Bi₂MoO₆(110), with [001] along [001], in 93.5 Å² and 288 atoms; the film is strained by +2.0% and −1.2% in the plane and −0.1% along its normal", "values": {"valence_offset_eV": 0.72, "conduction_offset_eV": 0.19, "work_of_separation_J_per_m2": 1.53, "shortest_distance_across_A": 1.79, "interface_dipole_eV": 0.4, "alignment": "staggered (type II), with the lower conduction edge in Bi₂MoO₆ and the higher valence edge in AlInN₂"}, "standard_errors": {}, "definitions": {"valence_offset_eV": "The film's valence edge less the substrate's.", "conduction_offset_eV": "The film's conduction edge less the substrate's.", "work_of_separation_J_per_m2": "The energy to part the interface into two relaxed slabs, with the film still strained.", "shortest_distance_across_A": "The shortest distance between an atom of the substrate and one of the film.", "interface_dipole_eV": "How far joining raises the film's levels against the substrate's, from where a common vacuum level puts them."}, "search": ["the learned potential PET-MAD, with D3's dispersion, relaxed 64 placings of 4 pairs of endings, and has a work of separation of 1.57 J/m² for this one", "Bi₂MoO₆ ends, before relaxing and in one cell of its face, in Bi₂O₃, O₃ at 0.9 Å, Mo₂O₃ at 1.1 Å, Bi₂O₂ at 2.0 Å", "AlInN₂ ends, before relaxing and in one cell of its face, in Al₂N₂, In₂N₂ at 1.6 Å", "AlInN₂'s indices are on its ordered cell's axes, and its (100) is the (11-20) face of its parent wurtzite"], "other_endings": ["in the same DFT with Bi₂MoO₆ ending in O₂, Bi₂O at 0.7 Å, Mo₂O₅ at 1.6 Å, O at 1.9 Å (the cut goes through a plane of Bi₂O₃, and leaves it partly filled, with O₂), which ranks 0.29 J/m² behind: valence offset +0.75 eV, conduction offset +0.22 eV, dipole +0.38 eV and work of separation 1.24 J/m², with a bare ionisation energy of 7.16 eV for Bi₂MoO₆ and Al–O nearest across (its joined cell's furthest atom, of O, moved 1.60 Å; less sure, for a rearranged joined cell)", "in the same DFT with AlInN₂ ending in In₂N₂, Al₂N₂ at 1.6 Å, which ranks 0.61 J/m² behind: valence offset +1.31 eV, conduction offset +0.78 eV, dipole −0.03 eV and work of separation 0.91 J/m², with a bare ionisation energy of 5.77 eV for AlInN₂ and In–O nearest across (its joined cell's furthest atom, of O, moved 1.42 Å; less sure, for a rearranged joined cell)"], "bonding": "shortest distance across 1.79 Å (Al–O, the film's atom first); contacts within 1.17 times their covalent radii and 0.7 Å of both atoms' shortest: Al–O 5.3 per nm² at 1.79–1.86 Å, N–Mo 1.1 per nm² at 2.29 Å, N–Bi 3.2 per nm² at 2.33–2.45 Å", "structure": {"cell_A": [[5.473, 0.0, 0.0], [0.0, 17.085, 0.0], [0.0, 0.0, 53.76]], "symbols": "O Bi O O Bi O O O O Mo Mo O O Bi O Bi O O O O Bi O Bi O O Mo Mo O O O O Bi O O Bi O O Bi O O Bi O O O O Mo Mo O O Bi O Bi O O O O Bi O Bi O O Mo Mo O O O O Bi O O Bi O O Bi O O Bi O O O O Mo Mo O O Bi O Bi O O O O Bi O Bi O O Mo Mo O O O O Bi O O Bi O O Bi O O Bi O O O O Mo Mo O O Bi O Bi O O O O Bi O Bi O O Mo Mo O O O O Bi O O Bi O In In N N Al Al N N In In N N Al Al N N In In N N Al Al N N In In N N Al Al N N In In N N Al Al N N In In N N Al Al N N In In N N Al Al N N In In N N Al Al N N In In N N Al Al N N In In N N Al Al N N In In N N Al Al N N In In N N Al Al N N In In N N Al Al N N In In N N Al Al N N In In N N Al Al N N In In N N Al Al N N In In N N Al Al N N In In N N Al Al N N", "substrate_atoms": 144, "positions_from_the_learned_potential_A": [[3.95, 1.25, 7.15], [2.6, 7.65, 7.4], [0.7, 9.06, 6.81], [3.9, 10.59, 7.31], [2.86, 15.9, 7.47], [0.78, 16.94, 7.85], [4.26, 14.31, 8.11], [1.36, 6.09, 8.04], [1.61, 14.32, 8.2], [5.38, 1.45, 8.12], [5.33, 9.98, 8.07], [3.96, 6.14, 8.27], [0.59, 2.97, 7.62], [2.7, 4.42, 8.78], [0.62, 11.4, 8.87], [2.9, 12.71, 8.97], [1.98, 8.91, 9.06], [1.85, 1.68, 9.54], [4.66, 8.85, 9.32], [4.66, 1.55, 9.78], [0.11, 15.01, 9.64], [3.3, 16.39, 9.51], [5.4, 6.49, 9.86], [3.24, 7.25, 10.71], [1.55, 4.79, 10.56], [2.8, 0.76, 10.65], [2.84, 9.03, 10.68], [4.36, 13.39, 10.65], [4.23, 4.69, 10.59], [1.62, 13.36, 10.73], [3.43, 10.75, 10.76], [0.11, 11.79, 11.49], [1.58, 17.01, 11.61], [3.25, 2.13, 11.77], [5.46, 3.14, 11.67], [1.46, 9.11, 11.77], [4.28, 16.8, 12.13], [2.75, 5.55, 12.29], [0.51, 6.68, 12.38], [4.2, 8.82, 12.4], [2.81, 14.09, 12.49], [0.6, 14.98, 13.01], [4.35, 12.48, 13.25], [1.55, 3.98, 13.25], [1.61, 12.45, 13.32], [0.1, 16.74, 13.33], [0.1, 8.21, 13.34], [4.28, 3.95, 13.35], [0.51, 1.45, 13.5], [2.75, 2.34, 14.07], [0.6, 9.81, 14.15], [2.81, 10.82, 14.27], [2.03, 7.6, 14.28], [2.03, 16.65, 14.45], [4.77, 7.45, 14.73], [4.77, 16.5, 14.9], [0.08, 13.28, 14.9], [3.34, 14.29, 15.03], [0.02, 4.67, 15.1], [3.25, 5.56, 15.68], [1.55, 3.07, 15.83], [2.84, 15.89, 15.84], [2.84, 7.36, 15.84], [4.35, 11.65, 15.86], [4.28, 3.03, 15.93], [1.61, 11.63, 15.93], [3.34, 9.12, 16.17], [0.08, 10.01, 16.69], [1.47, 15.28, 16.77], [3.25, 0.34, 16.8], [0.02, 1.39, 16.88], [1.47, 7.28, 16.95], [4.2, 15.07, 17.41], [2.75, 3.87, 17.48], [0.51, 4.92, 17.56], [4.2, 7.06, 17.59], [2.81, 12.34, 17.68], [0.6, 13.22, 18.19], [4.35, 10.72, 18.43], [1.55, 2.23, 18.44], [1.61, 10.7, 18.51], [0.1, 14.98, 18.52], [0.1, 6.46, 18.53], [4.28, 2.2, 18.53], [0.51, 16.78, 18.69], [2.75, 0.59, 19.26], [0.6, 8.05, 19.33], [2.81, 9.07, 19.46], [2.03, 5.85, 19.46], [2.03, 14.9, 19.63], [4.77, 5.7, 19.92], [4.77, 14.74, 20.09], [0.08, 11.52, 20.09], [3.34, 12.54, 20.21], [0.02, 2.92, 20.29], [3.25, 3.81, 20.86], [1.55, 1.31, 21.02], [2.84, 14.14, 21.02], [2.84, 5.61, 21.03], [4.35, 9.9, 21.04], [4.28, 1.28, 21.11], [1.61, 9.87, 21.12], [3.34, 7.37, 21.36], [0.05, 8.21, 21.8], [1.5, 13.59, 22.0], [3.29, 15.66, 22.03], [0.08, 16.81, 22.1], [1.48, 5.54, 22.12], [4.24, 13.22, 22.45], [2.81, 2.08, 22.72], [0.55, 3.13, 22.81], [4.14, 5.23, 23.0], [2.77, 10.57, 22.84], [0.76, 11.56, 23.58], [4.28, 8.93, 23.58], [1.58, 0.47, 23.69], [1.55, 8.91, 23.63], [5.37, 13.17, 23.8], [5.43, 4.43, 23.9], [4.28, 0.5, 23.64], [0.37, 14.88, 24.12], [2.94, 16.06, 24.26], [0.82, 5.78, 24.73], [2.89, 7.32, 24.59], [2.06, 3.24, 25.24], [1.5, 12.98, 25.95], [4.66, 3.54, 25.22], [4.3, 12.82, 25.12], [0.12, 9.6, 25.25], [2.85, 10.57, 25.61], [0.1, 1.12, 26.65], [3.64, 2.06, 27.26], [0.67, 16.24, 27.69], [2.23, 11.69, 26.81], [2.82, 3.79, 26.71], [4.39, 7.95, 26.1], [3.95, 16.78, 26.23], [1.59, 8.09, 26.15], [3.39, 5.45, 26.56], [0.32, 6.61, 26.98], [0.9, 10.77, 27.69], [3.5, 12.33, 27.92], [4.61, 14.88, 27.0], [1.1, 4.16, 27.38], [1.31, 12.39, 46.91], [4.05, 16.29, 46.91], [3.37, 12.56, 46.95], [0.63, 16.13, 46.95], [3.94, 13.42, 45.4], [1.21, 15.26, 45.4], [0.37, 13.57, 45.41], [3.11, 15.11, 45.42], [1.22, 12.49, 43.73], [3.96, 16.19, 43.73], [3.42, 12.58, 43.73], [0.68, 16.1, 43.73], [3.96, 13.42, 42.1], [1.23, 15.26, 42.1], [0.39, 13.56, 42.1], [3.13, 15.12, 42.1], [1.24, 12.49, 40.45], [3.97, 16.19, 40.45], [3.43, 12.57, 40.45], [0.7, 16.11, 40.45], [3.96, 13.42, 38.81], [1.23, 15.26, 38.81], [0.39, 13.56, 38.81], [3.13, 15.12, 38.81], [1.24, 12.49, 37.17], [3.97, 16.19, 37.17], [3.43, 12.57, 37.17], [0.7, 16.11, 37.17], [3.96, 13.42, 35.52], [1.23, 15.26, 35.52], [0.39, 13.56, 35.52], [3.13, 15.12, 35.52], [1.24, 12.49, 33.88], [3.97, 16.19, 33.88], [3.43, 12.57, 33.88], [0.7, 16.11, 33.88], [3.99, 13.44, 32.31], [1.27, 15.24, 32.26], [0.41, 13.56, 32.25], [3.18, 15.14, 32.21], [1.2, 12.49, 30.53], [4.06, 16.18, 30.52], [3.37, 12.55, 30.78], [0.77, 16.1, 30.66], [4.02, 13.39, 29.29], [1.35, 15.26, 29.05], [0.35, 13.7, 29.0], [3.22, 15.04, 28.89], [1.31, 6.7, 46.91], [4.05, 10.59, 46.91], [3.37, 6.86, 46.95], [0.63, 10.43, 46.95], [3.94, 7.73, 45.4], [1.21, 9.56, 45.4], [0.37, 7.88, 45.41], [3.11, 9.42, 45.42], [1.22, 6.8, 43.73], [3.96, 10.49, 43.73], [3.42, 6.89, 43.73], [0.68, 10.4, 43.73], [3.96, 7.73, 42.1], [1.23, 9.56, 42.1], [0.39, 7.86, 42.1], [3.13, 9.42, 42.1], [1.24, 6.8, 40.45], [3.97, 10.49, 40.45], [3.43, 6.87, 40.45], [0.7, 10.41, 40.45], [3.96, 7.73, 38.81], [1.23, 9.56, 38.81], [0.39, 7.86, 38.81], [3.13, 9.42, 38.81], [1.24, 6.8, 37.17], [3.97, 10.49, 37.17], [3.43, 6.87, 37.17], [0.7, 10.41, 37.17], [3.96, 7.73, 35.52], [1.23, 9.56, 35.52], [0.39, 7.86, 35.52], [3.13, 9.42, 35.52], [1.24, 6.8, 33.88], [3.97, 10.49, 33.88], [3.43, 6.87, 33.88], [0.7, 10.41, 33.88], [3.96, 7.74, 32.29], [1.22, 9.56, 32.25], [0.38, 7.85, 32.22], [3.12, 9.42, 32.25], [1.19, 6.8, 30.54], [3.91, 10.52, 30.56], [3.37, 6.87, 30.65], [0.63, 10.42, 30.64], [3.95, 7.99, 29.3], [1.21, 9.57, 29.03], [0.27, 7.91, 28.92], [3.01, 9.43, 28.99], [1.31, 1.0, 46.91], [4.05, 4.9, 46.91], [3.37, 1.17, 46.95], [0.63, 4.74, 46.95], [3.94, 2.03, 45.4], [1.21, 3.87, 45.4], [0.37, 2.18, 45.41], [3.11, 3.72, 45.42], [1.22, 1.1, 43.73], [3.96, 4.8, 43.73], [3.42, 1.19, 43.73], [0.68, 4.71, 43.73], [3.96, 2.03, 42.1], [1.23, 3.87, 42.1], [0.39, 2.17, 42.1], [3.13, 3.73, 42.1], [1.24, 1.1, 40.45], [3.97, 4.8, 40.45], [3.43, 1.18, 40.45], [0.7, 4.72, 40.45], [3.96, 2.03, 38.81], [1.23, 3.87, 38.81], [0.39, 2.17, 38.81], [3.13, 3.73, 38.81], [1.24, 1.1, 37.17], [3.97, 4.8, 37.17], [3.43, 1.18, 37.17], [0.7, 4.72, 37.17], [3.96, 2.03, 35.52], [1.23, 3.87, 35.52], [0.39, 2.17, 35.52], [3.13, 3.73, 35.52], [1.24, 1.1, 33.88], [3.97, 4.8, 33.88], [3.43, 1.18, 33.88], [0.7, 4.72, 33.88], [3.97, 2.03, 32.24], [1.22, 3.86, 32.25], [0.4, 2.17, 32.21], [3.13, 3.73, 32.22], [1.24, 1.06, 30.56], [3.92, 4.83, 30.55], [3.42, 1.16, 30.6], [0.63, 4.71, 30.59], [3.95, 2.15, 29.08], [1.19, 3.68, 29.11], [0.32, 2.03, 28.92], [3.04, 3.73, 29.0]], "relaxed_positions_A": [[3.95, 1.25, 7.15], [2.6, 7.65, 7.4], [0.7, 9.06, 6.81], [3.9, 10.59, 7.31], [2.86, 15.9, 7.47], [0.78, 16.94, 7.85], [4.26, 14.31, 8.11], [1.36, 6.09, 8.04], [1.61, 14.32, 8.2], [5.38, 1.45, 8.12], [5.33, 9.98, 8.07], [3.96, 6.14, 8.27], [0.59, 2.97, 7.62], [2.7, 4.42, 8.78], [0.62, 11.4, 8.87], [2.9, 12.71, 8.97], [1.98, 8.91, 9.06], [1.85, 1.68, 9.54], [4.66, 8.85, 9.32], [4.66, 1.55, 9.78], [0.11, 15.01, 9.64], [3.3, 16.39, 9.51], [5.4, 6.49, 9.86], [3.24, 7.25, 10.71], [1.55, 4.79, 10.56], [2.8, 0.76, 10.65], [2.84, 9.03, 10.68], [4.36, 13.39, 10.65], [4.23, 4.69, 10.59], [1.62, 13.36, 10.73], [3.43, 10.75, 10.76], [0.11, 11.79, 11.49], [1.58, 17.01, 11.61], [3.25, 2.13, 11.77], [5.46, 3.14, 11.67], [1.46, 9.11, 11.77], [4.28, 16.8, 12.13], [2.75, 5.55, 12.29], [0.51, 6.68, 12.38], [4.2, 8.82, 12.4], [2.81, 14.09, 12.49], [0.6, 14.98, 13.01], [4.35, 12.48, 13.25], [1.55, 3.98, 13.25], [1.61, 12.45, 13.32], [0.1, 16.74, 13.33], [0.1, 8.21, 13.34], [4.28, 3.95, 13.35], [0.51, 1.45, 13.5], [2.75, 2.34, 14.07], [0.6, 9.81, 14.15], [2.81, 10.82, 14.27], [2.03, 7.6, 14.28], [2.03, 16.65, 14.45], [4.77, 7.45, 14.73], [4.77, 16.5, 14.9], [0.08, 13.28, 14.9], [3.34, 14.29, 15.03], [0.02, 4.67, 15.1], [3.25, 5.56, 15.68], [1.55, 3.07, 15.83], [2.84, 15.89, 15.84], [2.84, 7.36, 15.84], [4.35, 11.65, 15.86], [4.28, 3.03, 15.93], [1.61, 11.63, 15.93], [3.34, 9.12, 16.17], [0.08, 10.01, 16.69], [1.47, 15.28, 16.77], [3.25, 0.34, 16.8], [0.02, 1.39, 16.88], [1.47, 7.28, 16.95], [4.2, 15.07, 17.41], [2.75, 3.87, 17.48], [0.51, 4.92, 17.56], [4.2, 7.06, 17.59], [2.81, 12.34, 17.68], [0.6, 13.22, 18.19], [4.35, 10.72, 18.43], [1.55, 2.23, 18.44], [1.61, 10.7, 18.51], [0.1, 14.98, 18.52], [0.1, 6.46, 18.53], [4.28, 2.2, 18.53], [0.51, 16.78, 18.69], [2.75, 0.59, 19.26], [0.6, 8.05, 19.33], [2.81, 9.07, 19.46], [2.03, 5.85, 19.46], [2.03, 14.9, 19.63], [4.77, 5.7, 19.92], [4.77, 14.74, 20.09], [0.08, 11.52, 20.09], [3.34, 12.54, 20.21], [0.02, 2.92, 20.29], [3.25, 3.81, 20.86], [1.55, 1.31, 21.02], [2.84, 14.14, 21.02], [2.84, 5.61, 21.03], [4.35, 9.9, 21.04], [4.28, 1.28, 21.11], [1.61, 9.87, 21.12], [3.34, 7.37, 21.36], [0.04, 8.22, 21.8], [1.49, 13.6, 21.99], [3.29, 15.66, 22.03], [0.07, 16.81, 22.1], [1.46, 5.54, 22.1], [4.23, 13.22, 22.45], [2.8, 2.08, 22.73], [0.55, 3.13, 22.79], [4.14, 5.24, 22.98], [2.77, 10.57, 22.85], [0.78, 11.57, 23.57], [4.28, 8.93, 23.58], [1.58, 0.47, 23.68], [1.54, 8.91, 23.64], [5.37, 13.17, 23.8], [5.43, 4.44, 23.88], [4.28, 0.5, 23.65], [0.36, 14.88, 24.13], [2.94, 16.06, 24.28], [0.83, 5.78, 24.7], [2.87, 7.32, 24.59], [2.05, 3.23, 25.23], [1.5, 12.98, 25.97], [4.65, 3.57, 25.19], [4.31, 12.79, 25.11], [0.11, 9.6, 25.25], [2.84, 10.56, 25.61], [0.09, 1.11, 26.63], [3.64, 2.08, 27.24], [0.64, 16.23, 27.69], [2.23, 11.67, 26.82], [2.81, 3.79, 26.7], [4.39, 7.95, 26.08], [3.93, 16.78, 26.24], [1.58, 8.09, 26.14], [3.36, 5.45, 26.56], [0.31, 6.62, 26.97], [0.9, 10.77, 27.7], [3.49, 12.32, 27.93], [4.59, 14.87, 27.0], [1.09, 4.15, 27.38], [1.31, 12.39, 46.91], [4.05, 16.28, 46.92], [3.36, 12.55, 46.96], [0.63, 16.12, 46.96], [3.94, 13.42, 45.4], [1.2, 15.25, 45.4], [0.37, 13.56, 45.42], [3.1, 15.1, 45.42], [1.22, 12.49, 43.74], [3.96, 16.18, 43.74], [3.42, 12.57, 43.74], [0.68, 16.09, 43.74], [3.96, 13.41, 42.1], [1.23, 15.25, 42.1], [0.39, 13.55, 42.1], [3.12, 15.11, 42.1], [1.24, 12.49, 40.46], [3.97, 16.18, 40.46], [3.43, 12.56, 40.46], [0.69, 16.1, 40.46], [3.96, 13.41, 38.82], [1.23, 15.25, 38.82], [0.39, 13.55, 38.82], [3.12, 15.11, 38.82], [1.24, 12.49, 37.18], [3.97, 16.18, 37.17], [3.43, 12.56, 37.18], [0.69, 16.1, 37.17], [3.96, 13.41, 35.53], [1.23, 15.25, 35.53], [0.39, 13.55, 35.53], [3.12, 15.11, 35.53], [1.24, 12.49, 33.89], [3.97, 16.18, 33.89], [3.43, 12.56, 33.89], [0.69, 16.1, 33.89], [3.98, 13.44, 32.32], [1.27, 15.24, 32.27], [0.41, 13.56, 32.25], [3.17, 15.14, 32.21], [1.19, 12.5, 30.52], [4.05, 16.17, 30.51], [3.36, 12.55, 30.79], [0.76, 16.1, 30.67], [4.0, 13.38, 29.29], [1.34, 15.26, 29.05], [0.32, 13.71, 29.0], [3.21, 15.03, 28.87], [1.31, 6.69, 46.91], [4.05, 10.59, 46.92], [3.36, 6.85, 46.96], [0.63, 10.43, 46.96], [3.94, 7.72, 45.4], [1.2, 9.56, 45.4], [0.37, 7.87, 45.42], [3.1, 9.41, 45.42], [1.22, 6.79, 43.74], [3.96, 10.48, 43.74], [3.42, 6.88, 43.74], [0.68, 10.4, 43.74], [3.96, 7.72, 42.1], [1.23, 9.56, 42.1], [0.39, 7.86, 42.1], [3.12, 9.42, 42.1], [1.24, 6.79, 40.46], [3.97, 10.49, 40.46], [3.43, 6.87, 40.46], [0.69, 10.41, 40.46], [3.96, 7.72, 38.82], [1.23, 9.56, 38.82], [0.39, 7.86, 38.82], [3.12, 9.42, 38.82], [1.24, 6.79, 37.18], [3.97, 10.49, 37.17], [3.43, 6.87, 37.18], [0.69, 10.41, 37.17], [3.96, 7.72, 35.53], [1.23, 9.56, 35.53], [0.39, 7.86, 35.53], [3.12, 9.42, 35.53], [1.24, 6.79, 33.89], [3.97, 10.49, 33.89], [3.43, 6.87, 33.89], [0.69, 10.41, 33.89], [3.95, 7.74, 32.29], [1.22, 9.56, 32.25], [0.38, 7.85, 32.22], [3.11, 9.41, 32.26], [1.19, 6.8, 30.53], [3.92, 10.52, 30.56], [3.37, 6.87, 30.65], [0.63, 10.42, 30.65], [3.96, 7.98, 29.29], [1.21, 9.57, 29.04], [0.28, 7.91, 28.91], [3.02, 9.43, 28.98], [1.31, 1.0, 46.91], [4.05, 4.89, 46.92], [3.36, 1.16, 46.96], [0.63, 4.73, 46.96], [3.94, 2.03, 45.4], [1.2, 3.86, 45.4], [0.37, 2.17, 45.42], [3.1, 3.71, 45.42], [1.22, 1.1, 43.74], [3.96, 4.79, 43.74], [3.42, 1.18, 43.74], [0.68, 4.7, 43.74], [3.96, 2.02, 42.1], [1.23, 3.86, 42.1], [0.39, 2.16, 42.1], [3.12, 3.72, 42.1], [1.24, 1.1, 40.46], [3.97, 4.79, 40.46], [3.43, 1.17, 40.46], [0.69, 4.71, 40.46], [3.96, 2.02, 38.82], [1.23, 3.86, 38.82], [0.39, 2.16, 38.82], [3.12, 3.72, 38.82], [1.24, 1.1, 37.18], [3.97, 4.79, 37.17], [3.43, 1.17, 37.18], [0.69, 4.71, 37.17], [3.96, 2.02, 35.53], [1.23, 3.86, 35.53], [0.39, 2.16, 35.53], [3.12, 3.72, 35.53], [1.24, 1.1, 33.89], [3.97, 4.79, 33.89], [3.43, 1.17, 33.89], [0.69, 4.71, 33.89], [3.96, 2.02, 32.24], [1.22, 3.85, 32.25], [0.39, 2.16, 32.22], [3.12, 3.72, 32.22], [1.24, 1.06, 30.55], [3.92, 4.81, 30.55], [3.42, 1.16, 30.59], [0.63, 4.7, 30.59], [3.95, 2.15, 29.07], [1.19, 3.67, 29.1], [0.32, 2.02, 28.89], [3.03, 3.74, 28.98]], "largest_force_eV_per_A": 0.075}, "notes_on_the_results": {"warnings": ["The joined cell has rearranged, moving an atom of O in Bi₂MoO₆ by 1.8 Å, and another search could end elsewhere."]}, "run_times": ["structure search with the learned potential PET-MAD and D3 (288 atoms): 1,420 s on 16 vCPUs (Intel Xeon).", "r²SCAN+rVV10 potentials and edges of a bulk crystal in our DFT code, 2 runs (8 to 36 atoms): 5 to 11 s each on 16 vCPUs (AMD EPYC).", "HSE06 band edges of a bulk crystal in our DFT code (36 atoms): 47 s on 60 vCPUs (AMD EPYC).", "HSE06 band edges of a bulk crystal in our DFT code (8 atoms): 9 s on 16 vCPUs (AMD EPYC).", "r²SCAN+rVV10 relaxation of a slab in our DFT code, 3 runs (288 atoms): 775 to 1,376 s each on 60 vCPUs (AMD EPYC).", "r²SCAN+rVV10 single point of a slab in our DFT code, 3 runs (288 atoms): 201 to 416 s each on 60 vCPUs (AMD EPYC, Intel Xeon).", "r²SCAN+rVV10 relaxation of a slab in our DFT code, 4 runs (144 atoms): 110 to 312 s each on 16 vCPUs (AMD EPYC, Intel Xeon).", "r²SCAN+rVV10 single point of a slab in our DFT code, 4 runs (144 atoms): 80 to 146 s each on 16 vCPUs (AMD EPYC)."]}